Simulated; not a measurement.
{"property": "local vibrational modes of a defect", "host": "SiGe, ordered as zinc blende (the real alloy is random)", "formula": "SiGe", "defect": "a vacancy of Ge paired with an interstitial F", "symbol": "v_Ge–F_i", "charge": "-2", "method": "Plane-wave PAW DFT in VASP 6.6.1, in the meta-GGA r²SCAN, was to relax the defect in a supercell, of 64 sites with a 2×2×2 k-mesh, and find its modes by finite displacements. The form and spin that it starts from were the lowest at this charge in HSE06, in a search of many sites, shapes and spins in our DFT code, on an earlier build, in which this charge is stable for some Fermi levels. That leaves out states whose carrier spreads into the host's bands. Such a search misses a lower form in about 4% of cases.", "no_result_in_r²SCAN_in_that_cell": "Its highest filled level and its lowest empty one nearly coincide. So it has no wavenumbers here, which doesn't show that the real defect lacks local modes.", "run_times": ["r²SCAN relaxation, force constants and local modes, in VASP, with no result: 3,459 s on 32 vCPUs (AMD EPYC)."]}